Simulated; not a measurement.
{"formula": "LaNi8Si3", "space_group": "C2/c", "property": "Bader charges", "method": {"name": "r²SCAN, with Bader's analysis of the density", "program": "our DFT code", "known_error": "In our tests on over 100 crystals, our DFT code's and VASP's mean charges of an element differed by 0.01 e in the median, and by about 0.3 e at most, in perchlorates, where our DFT code's match a calculation with all the electrons."}, "notes": ["Sites are numbered by element in the order of the structure's list, and are given only where an element's atoms differ by 0.05 e or more.", "A Bader charge is not an oxidation state: in a salt it's usually smaller, and in an alloy it also counts how the atoms share the space.", "Our own script averages the atoms' charges, and gives any maximum of the density on a bond between two like atoms of a non-metal or metalloid to those atoms.", "Electrons between the atoms, as in an electride, count as an atom's unless the density has a maximum there."], "structure": {"cell": {"a": 6.308, "b": 13.763, "c": 7.485, "beta": 113.5}, "sites": [["La", "4e", 0, 0.3679, 0.25], ["Ni", "4a", 0, 0, 0], ["Ni", "4e", 0, 0.8771, 0.25], ["Ni", "8f", 0.0222, 0.1665, 0.4195], ["Ni", "8f", 0.1376, 0.2915, 0.6709], ["Ni", "8f", 0.1391, 0.4244, 0.9289], ["Si", "4c", 0.25, 0.25, 0], ["Si", "8f", 0.2263, 0.0477, 0.3237]], "relaxed_in": "r²SCAN", "starting_structure": "a guess, made by putting other elements into another crystal's structure, and relaxing or resizing it with learned potentials"}, "values": {"mean_charges_e": {"La": 1.53, "Ni": -0.28, "Si": 0.23}, "charges_of_unlike_sites_e": {"Ni1": -0.37, "Ni2": -0.07, "Ni3": -0.3, "Ni4": -0.33, "Ni5": -0.26, "Si1": 0.27, "Si2": 0.21}, "mean_basin_volumes_Å3": {"La": 18.5, "Ni": 11.8, "Si": 12.1}}, "ground_state": {"method": "r²SCAN", "program": "our DFT code", "energy_above_hull_meV_per_atom": 22, "magnetic_order": "none"}, "run_times": {"this_property": ["Our DFT code, r²SCAN single point with Bader charges (24 atoms, 375 k-points): 64 s on 16 vCPUs (Intel Xeon)."]}}